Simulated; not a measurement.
{"material": "amorphous Si₆₄Al₂₈Sr₈ oxide", "family": "silicate, aluminate and oxynitride glasses", "design": {"Al": 28, "Mg": 0, "Sr": 8, "La": 0, "Y": 0, "Sc": 0, "Ta": 0, "Ti": 0, "nitrogen": 0}, "nominal_atomic_percent": {"Si": 23.02, "Al": 10.07, "Sr": 2.88, "O": 64.03}, "method": "One small cell of this glass, which a learned potential quenched from the melt. r²SCAN in the DFT code relaxed the atoms without spin, in a cell whose volume the potential had set, and HSE06 was run on the result. A gap lies between a cell's highest filled and lowest empty levels at Γ, so tail and defect states count. The formation energy is from the elements' crystals and O₂ and N₂ molecules, with no correction. The quench is many orders of magnitude faster than any real melt's, and the glass has no hydrogen or pores, so a deposited film may be denser or lighter. This composition may crystallise or unmix when it is really melted.", "check_against_measurements": "None of these values has been checked against measurements.", "atoms_in_the_cell": {"Al": 8, "O": 50, "Si": 18, "Sr": 2}, "shows_crystalline_order": false, "formation_energy_ev_per_atom": -3.006, "r2scan_gap_ev": 4.849, "hse06_gap_ev": 5.946, "relaxation": {"converged": true, "steps": 8, "energy_change_ev": -0.072, "largest_force_left_ev_per_angstrom": 0.036}, "structure_from_the_learned_potential": {"cubic_cell_side_angstrom": 10.395, "positions_angstrom": {"Al": [[9.226, 9.489, 8.127], [3.395, 3.698, 10.326], [0.421, 0.188, 4.226], [7.856, 7.465, 7.81], [5.073, 0.475, 0.474], [7.435, 0.967, 2.345], [1.039, 2.86, 2.083], [2.225, 6.899, 6.278]], "O": [[2.71, 0.702, 7.576], [1.992, 9.101, 2.787], [8.853, 8.465, 6.576], [2.29, 8.518, 7.293], [5.185, 3.043, 4.275], [3.555, 0.298, 1.324], [7.297, 6.15, 6.776], [4.46, 8.501, 3.746], [3.69, 6.59, 7.312], [1.684, 9.915, 5.26], [0.93, 6.08, 7.061], [2.39, 2.834, 1.004], [9.381, 8.456, 0.913], [4.757, 1.127, 9.27], [4.85, 0.449, 4.907], [0.968, 10.241, 0.569], [1.063, 3.661, 3.642], [9.406, 7.709, 8.834], [4.744, 2.292, 6.798], [9.149, 5.806, 0.241], [2.817, 2.256, 5.026], [7.157, 4.676, 4.588], [9.291, 4.751, 6.077], [6.502, 4.07, 2.13], [0.306, 10.261, 7.543], [3.102, 7.002, 1.942], [1.018, 7.022, 0.219], [9.298, 0.136, 9.577], [10.203, 3.341, 0.803], [7.586, 2.198, 3.553], [8.535, 6.94, 4.562], [4.835, 8.945, 8.058], [7.403, 9.299, 8.239], [5.172, 3.789, 10.274], [3.035, 5.372, 10.234], [5.898, 9.392, 0.124], [10.016, 4.196, 8.65], [1.122, 3.536, 6.515], [6.2, 10.212, 2.705], [1.214, 1.081, 2.719], [6.853, 8.988, 4.895], [6.388, 1.702, 0.994], [7.78, 3.663, 10.141], [6.497, 7.155, 9.005], [0.145, 1.671, 5.077], [9.445, 9.49, 4.188], [3.254, 7.876, 9.76], [2.426, 7.107, 4.59], [3.081, 3.023, 8.707], [8.988, 0.531, 1.77]], "Si": [[1.713, 10.027, 6.832], [6.122, 8.765, 9.085], [2.069, 10.393, 1.792], [1.262, 2.815, 5.021], [9.314, 4.258, 10.193], [2.603, 6.784, 0.411], [4.386, 1.98, 5.202], [3.886, 1.738, 8.097], [8.099, 5.643, 5.444], [9.691, 10.045, 0.653], [8.439, 8.539, 4.988], [3.586, 7.964, 8.198], [6.472, 3.329, 0.688], [5.59, 9.632, 4.064], [0.142, 4.695, 7.104], [9.852, 7.237, 10.354], [3.004, 7.907, 3.313], [6.638, 3.477, 3.656]], "Sr": [[5.416, 5.031, 8.069], [0.828, 1.85, 9.119]]}}, "structure_relaxed_by_dft": {"cubic_cell_side_angstrom": 10.395, "positions_angstrom": {"Al": [[9.212, 9.513, 8.115], [3.392, 3.697, 10.326], [0.442, 0.186, 4.241], [7.831, 7.481, 7.788], [5.084, 0.439, 0.539], [7.431, 0.972, 2.34], [1.058, 2.878, 2.088], [2.233, 6.905, 6.295]], "O": [[2.69, 0.707, 7.607], [1.944, 9.095, 2.805], [8.827, 8.486, 6.551], [2.287, 8.522, 7.316], [5.217, 3.028, 4.329], [3.538, 0.26, 1.351], [7.317, 6.138, 6.772], [4.441, 8.506, 3.698], [3.7, 6.599, 7.333], [1.708, 9.912, 5.278], [0.942, 6.089, 7.09], [2.384, 2.814, 0.986], [9.366, 8.45, 0.888], [4.719, 1.1, 9.326], [4.844, 0.426, 4.888], [0.954, 10.243, 0.582], [1.082, 3.663, 3.647], [9.383, 7.709, 8.81], [4.751, 2.216, 6.824], [9.172, 5.808, 0.217], [2.828, 2.237, 5.027], [7.186, 4.663, 4.59], [9.328, 4.775, 6.048], [6.475, 4.058, 2.147], [0.299, 10.268, 7.542], [3.063, 6.991, 1.949], [1.029, 7.064, 0.16], [9.278, 0.149, 9.572], [10.209, 3.341, 0.792], [7.601, 2.187, 3.556], [8.528, 6.952, 4.548], [4.832, 8.967, 8.048], [7.395, 9.302, 8.232], [5.176, 3.799, 10.262], [3.009, 5.364, 10.239], [5.905, 9.369, 0.124], [10.013, 4.181, 8.633], [1.152, 3.566, 6.492], [6.142, 10.252, 2.653], [1.212, 1.09, 2.74], [6.852, 8.999, 4.823], [6.397, 1.717, 0.987], [7.78, 3.693, 10.152], [6.478, 7.166, 8.979], [0.168, 1.662, 5.108], [9.45, 9.511, 4.188], [3.314, 7.865, 9.784], [2.425, 7.103, 4.6], [3.088, 3.021, 8.705], [8.98, 0.522, 1.762]], "Si": [[1.717, 10.032, 6.844], [6.113, 8.775, 9.081], [2.05, 10.391, 1.815], [1.278, 2.811, 5.015], [9.327, 4.258, 10.193], [2.604, 6.786, 0.404], [4.399, 1.949, 5.22], [3.889, 1.719, 8.133], [8.118, 5.654, 5.431], [9.677, 10.033, 0.646], [8.434, 8.551, 4.956], [3.593, 7.978, 8.21], [6.469, 3.341, 0.693], [5.57, 9.631, 4.02], [0.158, 4.698, 7.094], [9.852, 7.245, 10.322], [2.977, 7.908, 3.312], [6.647, 3.46, 3.669]], "Sr": [[5.451, 5.055, 8.095], [0.836, 1.817, 9.152]]}}, "run_times": ["a learned potential's quench at 7 K/ps in LAMMPS, 4 melts to a run, 4 runs (398 to 400 atoms): 2,669 to 2,791 s each on 4 vCPUs (AMD EPYC, Intel Xeon).", "a learned potential's quench of 6 small cells in LAMMPS (78 atoms): 177 s on 4 vCPUs (AMD EPYC).", "r²SCAN relaxation, 6 runs (78 to 81 atoms): 20 to 40 s each on 16 vCPUs (AMD EPYC).", "r²SCAN single point, 6 runs (78 to 81 atoms): 6 to 11 s each on 16 vCPUs (AMD EPYC, Intel Xeon).", "HSE06 single point, 6 runs (78 to 81 atoms): 12 to 30 s each on 16 vCPUs (AMD EPYC, Intel Xeon)."]}